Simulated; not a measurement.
{"series": "Guests at the Σ11 (113)[1-10] symmetric tilt boundary of Rh (fcc)", "what_changes": "the guest", "about": "These values are gathered from the members' own records, and the series may have further members that aren't given here. A pair of members is compared in the methods that have both. The methods disagree on it if two put it in opposite orders, each by more than any stated margin, and it's otherwise too close to tell if one is within that margin. Signs are counted likewise. A percentage is null where the mean size is within the margin. Agreement between methods doesn't show that they're right.", "quantities": [{"quantity": "segregation energy, in eV: the guest's lowest form at the boundary less its lowest in the bulk, so negative where it's bound", "methods_and_checks": [{"for": ["H", "B", "C", "N", "O", "F", "Mg", "Al", "Si", "P", "S", "Cl", "Sc", "Ti", "V", "Ni", "Cu", "Zn", "Ge", "Zr", "Nb", "Mo", "Ru", "Pd", "Ag", "In", "Sn", "Ta", "W", "Pt"], "about": "r²SCAN relaxations, from a learned potential's search, with the other methods as single points on those structures, scaled to their own lattices. They're at 0 K, with one guest in a small periodic cell. In our tests on 14 cases in metals, twice the area moved the lowest segregation energy by 0.04 eV on average (6% of the mean size, and at most 0.20 eV), and the change in the work of separation by 0.05 eV on average (5% of the mean size, and at most 0.39 eV). Harder searches on other potentials found a form over 0.05 eV lower, in the bulk or at the boundary, in none of 40 random cases, and on the faces in 1 of 40. This sort missed its lab check, of segregation energies in metals. Differences between guests' enthalpies in one metal were off by 0.43 eV, or 139% of their measured size. The median of three of our higher-energy boundaries stood for a polycrystal. Ours is the lowest site's energy at 0 K, while a measurement is made hot, and averages over many sites."}, {"for": ["Cr", "Mn", "Co"], "about": "r²SCAN relaxations, from a learned potential's search, with the other methods as single points on those structures, scaled to their own lattices. They're at 0 K, with one guest in a small periodic cell. In our tests on 14 cases in metals, twice the area moved the lowest segregation energy by 0.04 eV on average (6% of the mean size, and at most 0.20 eV), and the change in the work of separation by 0.05 eV on average (5% of the mean size, and at most 0.39 eV). Harder searches on other potentials found a form over 0.05 eV lower, in the bulk or at the boundary, in none of 40 random cases, and on the faces in 1 of 40. This sort missed its lab check, of segregation energies in metals. Differences between guests' enthalpies in one metal were off by 0.43 eV, or 139% of their measured size. The median of three of our higher-energy boundaries stood for a polycrystal. Ours is the lowest site's energy at 0 K, while a measurement is made hot, and averages over many sites."}], "members": [{"member": "H", "r²SCAN": -0.17, "PBEsol": -0.18, "RPBE": -0.15}, {"member": "B", "r²SCAN": -0.84, "PBEsol": -0.98, "RPBE": -0.76}, {"member": "C", "r²SCAN": -0.3, "PBEsol": -0.42, "RPBE": -0.23}, {"member": "N", "r²SCAN": -0.52, "PBEsol": -0.44, "RPBE": -0.42}, {"member": "O", "r²SCAN": -0.64, "PBEsol": -0.71, "RPBE": -0.55}, {"member": "F", "r²SCAN": -0.81, "PBEsol": -0.8, "RPBE": -0.74}, {"member": "Mg", "r²SCAN": -0.2, "PBEsol": -0.23, "RPBE": -0.21}, {"member": "Al", "r²SCAN": -0.1, "PBEsol": -0.13, "RPBE": -0.1}, {"member": "Si", "r²SCAN": -0.3, "PBEsol": -0.31, "RPBE": -0.29}, {"member": "P", "r²SCAN": -0.78, "PBEsol": -0.61, "RPBE": -0.85}, {"member": "S", "r²SCAN": -0.64, "PBEsol": -0.68, "RPBE": -0.64}, {"member": "Cl", "r²SCAN": -0.82, "PBEsol": -0.8, "RPBE": -0.74}, {"member": "Sc", "r²SCAN": -0.24, "PBEsol": -0.27, "RPBE": -0.24}, {"member": "Ti", "r²SCAN": -0.05, "PBEsol": -0.06, "RPBE": -0.04}, {"member": "V", "r²SCAN": -0.04, "PBEsol": -0.04, "RPBE": -0.04}, {"member": "Cr", "r²SCAN": -0.02, "PBEsol": -0.03, "RPBE": -0.02}, {"member": "Mn", "r²SCAN": -0.08, "PBEsol": -0.05, "RPBE": -0.06}, {"member": "Co", "r²SCAN": -0.09, "PBEsol": -0.09, "RPBE": -0.08}, {"member": "Ni", "r²SCAN": -0.08, "PBEsol": -0.1, "RPBE": -0.08}, {"member": "Cu", "r²SCAN": -0.13, "PBEsol": -0.15, "RPBE": -0.12}, {"member": "Zn", "r²SCAN": -0.13, "PBEsol": -0.16, "RPBE": -0.13}, {"member": "Ge", "r²SCAN": -0.3, "PBEsol": -0.32, "RPBE": -0.28}, {"member": "Zr", "r²SCAN": -0.28, "PBEsol": -0.32, "RPBE": -0.26}, {"member": "Nb", "r²SCAN": -0.05, "PBEsol": -0.06, "RPBE": -0.04}, {"member": "Mo", "r²SCAN": -0.01, "PBEsol": -0.01, "RPBE": -0.01}, {"member": "Ru", "r²SCAN": -0.01, "PBEsol": -0.01, "RPBE": -0.01}, {"member": "Pd", "r²SCAN": -0.17, "PBEsol": -0.16, "RPBE": -0.16}, {"member": "Ag", "r²SCAN": -0.37, "PBEsol": -0.35, "RPBE": -0.34}, {"member": "In", "r²SCAN": -0.35, "PBEsol": -0.38, "RPBE": -0.34}, {"member": "Sn", "r²SCAN": -0.29, "PBEsol": -0.32, "RPBE": -0.27}, {"member": "Ta", "r²SCAN": -0.02, "PBEsol": -0.04, "RPBE": -0.02}, {"member": "W", "r²SCAN": -0.01, "PBEsol": -0.01, "RPBE": -0.01}, {"member": "Pt", "r²SCAN": -0.11, "PBEsol": -0.11, "RPBE": -0.1}], "agreement": {"margin": 0.05, "PBEsol against r²SCAN": {"on_each_member's_sign": {"agree": 24, "disagree": 0, "too_close_to_tell": 9}, "on_each_pair's_order": {"agree": 417, "disagree": 3, "too_close_to_tell": 108}, "mean_difference": -0.0115, "mean_absolute_difference_as_percent_of_the_mean_size": 11.8, "mean_absolute_difference_in_changes_between_members_as_percent_of_their_mean_size": 17.0}, "RPBE against r²SCAN": {"on_each_member's_sign": {"agree": 25, "disagree": 0, "too_close_to_tell": 8}, "on_each_pair's_order": {"agree": 424, "disagree": 1, "too_close_to_tell": 103}, "mean_difference": 0.0188, "mean_absolute_difference_as_percent_of_the_mean_size": 8.7, "mean_absolute_difference_in_changes_between_members_as_percent_of_their_mean_size": 12.0}}}, {"quantity": "change in the ideal work of separation, in eV for each guest, when the boundary is parted into two free faces, with the guest in its lowest form on or just under either face", "methods_and_checks": [{"for": ["H", "B", "C", "N", "O", "F", "Mg", "Al", "Si", "P", "S", "Cl", "Sc", "Ti", "V", "Ni", "Cu", "Zn", "Ge", "Zr", "Nb", "Mo", "Ru", "Pd", "Ag", "In", "Sn", "Ta", "W", "Pt"], "about": "r²SCAN relaxations, from a learned potential's search, with the other methods as single points on those structures, scaled to their own lattices. They're at 0 K, with one guest in a small periodic cell. In our tests on 14 cases in metals, twice the area moved the lowest segregation energy by 0.04 eV on average (6% of the mean size, and at most 0.20 eV), and the change in the work of separation by 0.05 eV on average (5% of the mean size, and at most 0.39 eV). Harder searches on other potentials found a form over 0.05 eV lower, in the bulk or at the boundary, in none of 40 random cases, and on the faces in 1 of 40. This sort passed its lab check, of the sign of a guest's effect on cohesion in metals. Most of those measurements are loose, and the size of the change is unchecked."}, {"for": ["Cr", "Mn", "Co"], "about": "r²SCAN relaxations, from a learned potential's search, with the other methods as single points on those structures, scaled to their own lattices. They're at 0 K, with one guest in a small periodic cell. In our tests on 14 cases in metals, twice the area moved the lowest segregation energy by 0.04 eV on average (6% of the mean size, and at most 0.20 eV), and the change in the work of separation by 0.05 eV on average (5% of the mean size, and at most 0.39 eV). Harder searches on other potentials found a form over 0.05 eV lower, in the bulk or at the boundary, in none of 40 random cases, and on the faces in 1 of 40. This sort passed its lab check, of the sign of a guest's effect on cohesion in metals. Most of those measurements are loose, and the size of the change is unchecked."}], "members": [{"member": "H", "r²SCAN": -0.74, "PBEsol": -0.63, "RPBE": -0.64}, {"member": "B", "r²SCAN": -0.12, "PBEsol": -0.03, "RPBE": 0.0}, {"member": "C", "r²SCAN": -0.82, "PBEsol": -0.73, "RPBE": -0.75}, {"member": "N", "r²SCAN": -1.75, "PBEsol": -1.82, "RPBE": -1.78}, {"member": "O", "r²SCAN": -2.71, "PBEsol": -3.0, "RPBE": -2.91}, {"member": "F", "r²SCAN": -3.44, "PBEsol": -3.73, "RPBE": -3.44}, {"member": "Mg", "r²SCAN": -0.69, "PBEsol": -0.91, "RPBE": -0.47}, {"member": "Al", "r²SCAN": -0.12, "PBEsol": -0.23, "RPBE": -0.01}, {"member": "Si", "r²SCAN": -0.55, "PBEsol": -0.54, "RPBE": -0.44}, {"member": "P", "r²SCAN": -1.74, "PBEsol": -1.84, "RPBE": -1.48}, {"member": "S", "r²SCAN": -3.08, "PBEsol": -3.07, "RPBE": -2.79}, {"member": "Cl", "r²SCAN": -4.48, "PBEsol": -4.38, "RPBE": -4.37}, {"member": "Sc", "r²SCAN": -0.32, "PBEsol": -0.52, "RPBE": -0.2}, {"member": "Ti", "r²SCAN": -0.06, "PBEsol": -0.06, "RPBE": -0.06}, {"member": "V", "r²SCAN": -0.07, "PBEsol": -0.08, "RPBE": -0.08}, {"member": "Cr", "r²SCAN": -0.1, "PBEsol": -0.08, "RPBE": -0.08}, {"member": "Mn", "r²SCAN": -0.28, "PBEsol": -0.04, "RPBE": -0.06}, {"member": "Co", "r²SCAN": -0.14, "PBEsol": -0.07, "RPBE": -0.07}, {"member": "Ni", "r²SCAN": -0.19, "PBEsol": -0.22, "RPBE": -0.16}, {"member": "Cu", "r²SCAN": -0.42, "PBEsol": -0.5, "RPBE": -0.43}, {"member": "Zn", "r²SCAN": -0.54, "PBEsol": -0.67, "RPBE": -0.56}, {"member": "Ge", "r²SCAN": -1.09, "PBEsol": -1.11, "RPBE": -0.96}, {"member": "Zr", "r²SCAN": -0.23, "PBEsol": -0.26, "RPBE": -0.14}, {"member": "Nb", "r²SCAN": -0.02, "PBEsol": -0.03, "RPBE": -0.04}, {"member": "Mo", "r²SCAN": -0.05, "PBEsol": -0.06, "RPBE": -0.06}, {"member": "Ru", "r²SCAN": 0.0, "PBEsol": 0.0, "RPBE": -0.01}, {"member": "Pd", "r²SCAN": -0.47, "PBEsol": -0.49, "RPBE": -0.48}, {"member": "Ag", "r²SCAN": -1.06, "PBEsol": -1.08, "RPBE": -1.14}, {"member": "In", "r²SCAN": -1.15, "PBEsol": -1.3, "RPBE": -1.08}, {"member": "Sn", "r²SCAN": -1.33, "PBEsol": -1.43, "RPBE": -1.21}, {"member": "Ta", "r²SCAN": -0.05, "PBEsol": -0.05, "RPBE": -0.06}, {"member": "W", "r²SCAN": -0.07, "PBEsol": -0.07, "RPBE": -0.08}, {"member": "Pt", "r²SCAN": -0.23, "PBEsol": -0.24, "RPBE": -0.24}], "agreement": {"margin": 0.05, "PBEsol against r²SCAN": {"on_each_member's_sign": {"agree": 27, "disagree": 0, "too_close_to_tell": 6}, "on_each_pair's_order": {"agree": 449, "disagree": 3, "too_close_to_tell": 76}, "mean_difference": -0.0352, "mean_absolute_difference_as_percent_of_the_mean_size": 9.4, "mean_absolute_difference_in_changes_between_members_as_percent_of_their_mean_size": 11.3}, "RPBE against r²SCAN": {"on_each_member's_sign": {"agree": 27, "disagree": 0, "too_close_to_tell": 6}, "on_each_pair's_order": {"agree": 444, "disagree": 7, "too_close_to_tell": 77}, "mean_difference": 0.0555, "mean_absolute_difference_as_percent_of_the_mean_size": 9.6, "mean_absolute_difference_in_changes_between_members_as_percent_of_their_mean_size": 10.2}}}]}